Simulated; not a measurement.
{"formula": "Y2MnO2Se2", "space_group": "P-4m2", "property": "surface energy and band edges", "of": {"face": "(1 0 3)", "terminations": ["MnO, with Se at 0.11 Å beneath it as cut", "O, with Se at 0.11 Å beneath it as cut"]}, "method": {"name": "r²SCAN on a slab", "program": "dft"}, "notes": ["The cut breaks 7.1 Y–Se (3.23 Å), 5.3 Mn–Se (2.52 Å) and 3.5 Y–O (2.23 Å) bonds per nm², for the two new faces together.", "The slab's two sides differ, so its energy and stress are their means, and any pair of numbers is in the order of the terminations.", "The slab is bare and stoichiometric. A learned potential (PET-OMat) chose its cut.", "The remaining notes are on the crystal's structure and ground state.", "r²SCAN can choose the wrong magnetic order, or give one to a crystal that really has none."], "caution": "Some of these results are doubtful; see the notes after them.", "structure": {"cell": {"a": 3.857, "c": 8.95}, "sites": [["Y", "2g", 0, 0.5, 0.3753], ["Mn", "1a", 0, 0, 0], ["O", "1c", 0.5, 0.5, 0.5], ["O", "1d", 0, 0, 0.5], ["Se", "2g", 0, 0.5, 0.8184]], "relaxed_in": "r²SCAN", "starting_structure": "a guess, made by putting other elements into another crystal's structure, and relaxing or resizing it with learned potentials", "slab": {"atoms": 112, "thickness_A": 18.9, "surface_cell": {"a": 7.71, "b": 14.63, "gamma": 90.0}}}, "values": {"mean_surface_energy_J_per_m2": null, "ionisation_energy_eV": null, "electron_affinity_eV": null}, "ground_state": {"method": "r²SCAN", "program": "dft", "energy_above_hull_meV_per_atom": 17, "magnetic_order": "antiferromagnetic"}, "notes_on_the_results": {"notes": ["As cut, the slab has an electric field inside, from a polar cut or from charge that passes between its sides, and it wasn't relaxed. Another termination of this face needn't have one. Such a field tilts a slab's levels, and makes its energy depend on its thickness. So its figures are unreliable, and none is given as a value.", "The remaining notes are on the crystal's structure and ground state.", "Learned potentials relaxed some other structures of this formula and put them higher, and DFT didn't calculate them, so one may still be lower.", "Without a U, the gap in r²SCAN of a compound with moments on an open d shell can be several times too narrow."], "on_the_method": {"known_error": "None applies, since it gives no value."}}, "run_times": {"this_property": ["The learned potential PET-OMat, first guess at the structure, which DFT may not use (14 atoms): 7 s on 4 vCPUs (Intel Xeon).", "The learned potential PET-OMat, screening and relaxations of candidate slabs, 7 runs: from 42 s (at most 96 atoms, 1 face) to 3.0 min (at most 96 atoms, 11 faces) on 16 vCPUs, summing to 10 min.", "r²SCAN single point, 23 runs (spin-polarised): from 16 s (14 atoms, 66 k-points) to 60 min (112 atoms, 32 k-points, cell with vacuum) on 16 vCPUs, summing to 2.7 h.", "r²SCAN single point, 4 runs (14 atoms, spin-polarised): from 25 s (48 k-points) to 2.1 min (120 k-points) on 4 vCPUs, summing to 5.0 min.", "r²SCAN single point, 3 runs (spin-polarised, cell with vacuum): from 10 min (112 atoms, 32 k-points) to 28 min (126 atoms, 24 k-points) on 32 vCPUs, summing to 54 min.", "r²SCAN relaxation in a fixed cell, 3 runs (spin-polarised, cell with vacuum): from 3.7 min (70 atoms, 6 k-points, 7 steps) to 17 min (112 atoms, 15 k-points, 4 steps) on 16 vCPUs (AMD EPYC), summing to 34 min.", "HSE06 single point with band energies (14 atoms, 32 k-points, bands at 2 k-points, spin-polarised): 44 s on 16 vCPUs (AMD EPYC).", "r²SCAN single point with band energies (14 atoms, 32 k-points, bands at 1 k-point, spin-polarised): 29 s on 4 vCPUs (Intel Xeon).", "HSE06 single point (70 atoms, 6 k-points, spin-polarised, cell with vacuum): 7.5 min on 32 vCPUs (AMD EPYC).", "Together these used 89 vCPU-hours.", "These runs were for 8 cuts of its faces together."]}}